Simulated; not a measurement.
{"formula": "FrRb(O2)2", "space_group": "C2/m", "property": "band gap", "method": {"name": "HSE06, without phonons or spin–orbit coupling, but for the values that name the coupling", "program": "dft", "known_error": "We have no test on such magnets, and in our tests on 44 magnetic insulators of 3d metals HSE06 missed the measured gap by 0.7 eV on average."}, "notes": ["The least direct gap is taken within one spin.", "HSE06's band edges were sought on its k-mesh, at points where the ground state's bands lie at or near their edges, and where its own levels pointed to a narrower gap. So a place that symmetry doesn't fix is usually taken from those bands, and is only rough.", "That is with the moments along c, and is only an estimate, since a magnet's band edges may be other states in the two methods.", "Coordinates of k are in the reciprocal axes of the conventional cell.", "The remaining notes are on the crystal's structure and ground state.", "Nearly all the compounds of Fr from which the hull is built are copies of like elements' compounds, so a missing competing phase is likelier than usual.", "r²SCAN can choose the wrong magnetic order, or give one to a crystal that really has none."], "caution": "The crystal's structure or ground state is in some doubt; see the notes after the results.", "values": {"band_gap_eV": 2.07, "gap_type": "indirect", "valence_top_at": "zone-boundary point k = (1, 0, −0.5)", "conduction_bottom_at": "near k = (0, 0.5, 0)", "least_direct_gap_eV": 2.28, "least_direct_gap_at": "near k = (0, 0.6, 0)", "band_gap_with_spin_orbit_eV": 2.07, "sizes_of_the_largest_moments_within_atomic_spheres_μB": {"O": 0.32}}, "structure": {"cell": {"a": 8.465, "b": 4.101, "c": 8.628, "beta": 116.27}, "sites": [["Fr", "2a", 0, 0, 0], ["Rb", "2d", 0, 0.5, 0.5], ["O", "4i", 0.1913, 0, 0.772], ["O", "4i", 0.2868, 0, 0.6839]], "relaxed_in": "r²SCAN", "starting_structure": "a guess, made by putting other elements into another crystal's structure, with its cell estimated from like compounds, by learned potentials and a fit to DFT's volumes"}, "ground_state": {"method": "r²SCAN", "program": "dft", "energy_above_hull_meV_per_atom": 4, "band_gap_eV": 0.33, "band_gap_with_spin_orbit_eV": 0.33, "magnetic_order": "ferromagnetic", "kind_of_order_is_decided_in_this_method": false}, "notes_on_the_results": {"notes": ["Both edges belong to the minority spin.", "Spin–orbit coupling doesn't change the gap in r²SCAN on this structure, and so is taken not to change HSE06's.", "The remaining notes are on the crystal's structure and ground state.", "The magnetic order is undecided, since the lowest states are too close to rank with confidence.", "The gap depends on the order: in r²SCAN and on the same k-points, another state, with opposed spins and no net moment, has a gap that is 0.09 eV wider."]}, "run_times": {"this_property": ["HSE06 single point with band energies (6 atoms, 64 k-points, bands at 4 k-points, spin-polarised): 17 s on 16 vCPUs (Intel Xeon)."]}}